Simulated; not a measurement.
{"series": "Local modes of an atom on a site of Ga in β-Ga₂O₃", "what_changes": "the atom, with its charge", "about": "These values are gathered from the members' own records, and the series may have further members that aren't given here. A pair of members is compared in the methods that have both. The methods disagree on it if two put it in opposite orders, each by more than any stated margin, and it's otherwise too close to tell if one is within that margin. Signs are counted likewise. A percentage is null where the mean size is within the margin. Agreement between methods doesn't show that they're right.", "quantities": [{"quantity": "the harmonic wavenumber of the highest local vibrational mode of the defect's light atoms and their neighbours, in cm⁻¹", "methods_and_checks": ["Plane-wave PAW DFT in VASP, by finite displacements, in cells of 64 to 224 sites. Each method relaxes the defect itself, on one fixed lattice. A mode counts as local only outside the host's phonon bands, so a defect with none may still vibrate faster than one whose mode lies in a gap between them. Another method's value is for the mode that is highest in r²SCAN, though it may not be that method's own highest. It's r²SCAN's value times their ratio, which may be from a smaller cell or fewer k-points. A small v is a vacancy. For modes of heavier atoms, r²SCAN passed a check against 45 measured lines in semiconductors, with none in an oxide. It found no mode for one. Its harmonic values of the rest were 2.0% off on average and 9% at worst, and its changes between defects in one host were 8% off, with the right sign in 269 of the 270 that were over 3%. HSE06 was about 2% off, and PBEsol and RPBE 3 to 4% too low."], "members": [{"member": "Li_Ga(+1)", "note": "In r²SCAN no such mode was found. Its spin is undecided."}, {"member": "Li_Ga(-2)", "note": "In r²SCAN no such mode was found."}, {"member": "Li_Ga(0)", "note": "In r²SCAN no such mode was found."}, {"member": "Be_Ga(-1)", "note": "In r²SCAN no such mode was found."}, {"member": "Be_Ga(0)", "note": "In r²SCAN no such mode was found."}, {"member": "Na_Ga(-2)", "note": "In r²SCAN no such mode was found."}, {"member": "Mg_Ga(-1)", "note": "In r²SCAN no such mode was found."}, {"member": "Al_Ga(0)", "note": "In r²SCAN no such mode was found."}, {"member": "Si_Ga(+1)", "note": "In r²SCAN it lies 10% above the host's phonon bands. The light atom with the largest share is Si (37%), which is nearest to O at 1.65 Å and O at 1.65 Å.", "r²SCAN": 891.0, "HSE06": 901.0, "PBEsol": 868.0, "RPBE": 883.0}, {"member": "P_Ga(+2)", "note": "In r²SCAN it lies 24% above the host's phonon bands. The light atom with the largest share is P (43%), which is nearest to O at 1.55 Å and O at 1.55 Å.", "r²SCAN": 1006.0, "HSE06": 1029.0, "PBEsol": 982.0, "RPBE": 986.0}], "agreement": {"margin": 10.0, "all methods": {"on_each_member's_sign": {"agree": 2, "disagree": 0}, "on_each_pair's_order": {"agree": 1, "disagree": 0}}, "HSE06 against r²SCAN": {"on_each_member's_sign": {"agree": 2, "disagree": 0}, "on_each_pair's_order": {"agree": 1, "disagree": 0}, "mean_difference": 16.5, "mean_absolute_difference_as_percent_of_the_mean_size": 1.7, "mean_absolute_difference_in_changes_between_members_as_percent_of_their_mean_size": 11.3}, "PBEsol against r²SCAN": {"on_each_member's_sign": {"agree": 2, "disagree": 0}, "on_each_pair's_order": {"agree": 1, "disagree": 0}, "mean_difference": -23.5, "mean_absolute_difference_as_percent_of_the_mean_size": 2.5, "mean_absolute_difference_in_changes_between_members_as_percent_of_their_mean_size": 0.9}, "RPBE against r²SCAN": {"on_each_member's_sign": {"agree": 2, "disagree": 0}, "on_each_pair's_order": {"agree": 1, "disagree": 0}, "mean_difference": -14.0, "mean_absolute_difference_as_percent_of_the_mean_size": 1.5, "mean_absolute_difference_in_changes_between_members_as_percent_of_their_mean_size": 10.4}}}]}